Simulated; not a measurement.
{"subject": "Segregation of Cl to the Σ5 (001) twist boundary of Rh (fcc)", "series": ["Guests at the Σ5 (001) twist boundary of Rh (fcc), in which the guest changes", "Cl at the grain boundaries of Rh (fcc), in which the boundary changes", "Cl at the Σ5 (001) twist boundary of fcc metals, in which the host changes"], "method": "Plane-wave PAW r²SCAN, at a cutoff of 450 eV, with no spin–orbit coupling, zero-point energy or entropy. The periodic cell has 150 sites and one guest for every 0.72 nm² of the boundary, 8.5 Å from its images. Its size is fixed, and its second boundary, whose atoms are held, is 13.6 Å away. The learned potential PET-MAD proposed forms at the boundary from 88 starts. r²SCAN relaxed 11 of those forms, mostly the likeliest to be lowest. The perfect crystal, in a cell of 108 sites, was searched likewise. The starts had the guest both on sites and in holes, and an atom that it replaces goes to the perfect crystal. The boundary has more symmetry than the whole cell, so some of the forms that were relaxed may be near copies. Only the lowest of any that match is listed. A guest beside a vacancy wasn't tried, and a large one may lie lower there. Relaxations ran to 0.015 eV/Å, looser than the program's default, on 5 k-points with a Gaussian smearing of 0.25 eV. Each energy is a single point on 27 k-points, at a smearing of 0.15 eV, with a search for lower electronic states, extrapolated to no smearing. In those the program solves a few k-points and interpolates to the rest, which isn't its default, and the search's trials take a coarser mesh. The other cells' meshes are about as dense. The other methods are such single points on r²SCAN's lowest structures, scaled to their own volume of Rh: PBEsol (390 eV, lengths × 0.9943) and RPBE (390 eV, lengths × 1.0142). Neighbours are an element's atoms up to 1.25 times as far as its nearest. A segregation energy is a form's energy less that of the guest's lowest form in the perfect crystal, so a negative one means that the boundary binds it. Whether the guest would dissolve or precipitate isn't tested.", "known_errors": "In our tests on 14 cases in metals, twice the area moved the lowest segregation energy by 0.04 eV on average (6% of the mean size, and at most 0.20 eV), and the change in the work of separation by 0.05 eV on average (5% of the mean size, and at most 0.39 eV). Harder searches on other potentials found a form over 0.05 eV lower, in the bulk or at the boundary, in none of 40 random cases, and on the faces in 1 of 40.", "lab_check": "This sort missed its lab check, of segregation energies in metals. Differences between guests' enthalpies in one metal were off by 0.43 eV, or 139% of their measured size. The median of three of our higher-energy boundaries stood for a polycrystal. Ours is the lowest site's energy at 0 K, while a measurement is made hot, and averages over many sites.", "clean_boundary": {"method": "r²SCAN", "crystal": "fcc", "sigma": 5, "disorientation_deg": 36.87, "energy_J_m2": 1.203, "excess_volume_A": 0.25, "work_of_separation_J_m2": 4.09, "roomiest_hole_radius_A": 2.0, "roomiest_hole_radius_in_the_bulk_A": 1.9, "repeat_in_coincidence_cells": 1, "found_by": "A search of 1,241 trials on interatomic potentials, ranked by the learned PET-MAD, varied the grains' slide, the boundary's number of atoms and its repeat, at the crystal's composition. r²SCAN relaxed the lowest candidates, and this is the lowest of those that ended soundly, or the simplest that ties with it. Another form lies within 3% of its energy."}, "in_the_perfect_crystal": [{"form": "in place of Rh", "r²SCAN": {"site_without_the_guest": {"neighbours": "12 Rh at a mean 2.69 Å", "Voronoi_volume_A3": 13.7}, "guest_off_that_site_A": 0.48, "guest_to_neighbours_A": {"Rh": [2.37, 2.37, 2.41, 2.74, 2.74, 2.78, 2.78, 2.82, 2.82]}, "guest_Voronoi_volume_A3": 14.3, "largest_move_of_the_host_A": 0.08, "guest_Bader_charge_e": -0.4}}], "at_the_boundary": [{"form": "in place of Rh, 0.7 Å from the plane", "r²SCAN": {"site_without_the_guest": {"neighbours": "10 Rh at a mean 2.65 Å", "Voronoi_volume_A3": 14.5}, "guest_off_that_site_A": 0.65, "guest_to_neighbours_A": {"Rh": [2.26, 2.33, 2.4, 2.49, 2.78]}, "guest_Voronoi_volume_A3": 15.3, "largest_move_of_the_host_A": 0.2, "guest_Bader_charge_e": -0.41, "segregation_energy_eV": -1.54}}, {"form": "in place of Rh, 0.9 Å from the plane (the roomiest site)", "r²SCAN": {"site_without_the_guest": {"neighbours": "12 Rh at a mean 2.77 Å", "Voronoi_volume_A3": 15.3}, "guest_off_that_site_A": 0.59, "guest_to_neighbours_A": {"Rh": [2.45, 2.45, 2.45, 2.46, 2.89, 2.89, 2.9, 2.91]}, "guest_Voronoi_volume_A3": 16.0, "largest_move_of_the_host_A": 0.08, "guest_Bader_charge_e": -0.43, "segregation_energy_eV": -1.25}}, {"form": "in place of Rh, 3.0 Å from the plane (the tightest site)", "r²SCAN": {"site_without_the_guest": {"neighbours": "12 Rh at a mean 2.67 Å", "Voronoi_volume_A3": 13.5}, "guest_off_that_site_A": 0.54, "guest_to_neighbours_A": {"Rh": [2.38, 2.38, 2.39, 2.39, 2.82, 2.82, 2.83, 2.84]}, "guest_Voronoi_volume_A3": 13.9, "largest_move_of_the_host_A": 0.08, "guest_Bader_charge_e": -0.41, "segregation_energy_eV": -0.14}}], "lowest_form": {"segregation_energy_eV": {"r²SCAN": -1.54, "PBEsol": -1.49, "RPBE": -1.39}, "agreement": "The methods agree on the sign. In r²SCAN, PBEsol and RPBE the boundary binds the guest. They span 0.15 eV, or 10% of the largest."}, "cohesion": {"method": "The cell is parted at the weakest cut that was found for the clean boundary (others may be as weak) by 13 Å of vacuum, with a dipole correction, and relaxed. The change in the work of separation is the guest's energy on the faces less that in its lowest form at the boundary (Rice and Wang's measure), so a positive one strengthens it and a negative one embrittles it. This is ideal brittle parting, with no plasticity, and it matters only as far as the guest gathers there. r²SCAN relaxed 4 of the potential's forms on the faces.", "lab_check": "This sort passed its lab check, of the sign of a guest's effect on cohesion in metals. Most of those measurements are loose, and the size of the change is unchecked.", "with_the_guest_in_its_lowest_form_on_or_just_under_either_face": {"form": "added, 1.6 Å beyond the outermost plane of a face", "r²SCAN": {"guest_to_neighbours_A": {"Rh": [2.52, 2.52, 2.52, 2.52]}, "largest_move_of_the_host_A": 0.07, "guest_Bader_charge_e": -0.45, "change_in_work_function_eV": -0.03, "segregation_energy_eV": -5.27}, "change_in_work_of_separation_eV_per_guest": {"r²SCAN": -3.73, "PBEsol": -3.68, "RPBE": -3.52}, "at_this_coverage": {"r²SCAN": {"J_m2": -0.83, "percent_of_the_clean_work": -20.2}}, "agreement": "The methods agree on the sign. In r²SCAN, PBEsol and RPBE it lowers the work of separation of the boundary. They span 0.21 eV, or 6% of the largest."}, "with_the_guest_left_where_that_cut_finds_it": {"form": "1.5 Å beyond the outermost plane of a face, with one Rh site left empty 2.5 Å away", "r²SCAN": {"site_without_the_guest": {"neighbours": "8 Rh at a mean 2.66 Å"}, "guest_off_that_site_A": 2.52, "guest_to_neighbours_A": {"Rh": [2.41, 2.45, 2.46]}, "largest_move_of_the_host_A": 0.06, "guest_Bader_charge_e": -0.45, "change_in_work_function_eV": -0.02, "segregation_energy_eV": -4.81}, "change_in_work_of_separation_eV_per_guest": {"r²SCAN": -3.27, "PBEsol": -3.07, "RPBE": -3.15}, "at_this_coverage": {"r²SCAN": {"J_m2": -0.73, "percent_of_the_clean_work": -17.7}}, "agreement": "The methods agree on the sign. In r²SCAN, PBEsol and RPBE it lowers the work of this parting, which isn't the easiest. They span 0.20 eV, or 6% of the largest."}}, "structure": {"about": "The lowest form at the boundary, relaxed in r²SCAN, in Å, from the guest outwards. The boundary is normal to z.", "cell": [[6.009, 6.009, 0.0], [-6.009, 6.009, 0.0], [-1.795, 2.99, 29.013]], "atoms": "Cl 0.00 0.00 0.00; Rh -1.23 -0.72 -1.76; Rh 1.44 0.60 -1.72; Rh 1.95 -1.30 0.50; Rh 0.77 2.32 0.47; Rh 1.35 0.51 2.37; Rh 0.11 -1.93 2.31; Rh -1.08 1.72 2.31; Rh -1.69 -2.57 0.25; Rh -2.90 1.08 0.45; Rh -2.26 -0.71 2.28; Rh 3.14 1.07 0.46; Rh -2.30 1.77 -1.85; Rh 0.07 2.98 -1.84; Rh 0.11 -3.06 -1.84; Rh 2.54 -1.90 -1.85; Rh 0.75 -3.72 0.46; Rh -0.49 1.14 -3.66; Rh -1.68 3.50 0.22; Rh 0.71 -1.26 -3.65; Rh -0.48 -0.10 4.18; Rh -4.08 -1.29 0.48; Rh -3.52 -1.91 -1.84; Rh 3.76 -0.72 2.31; Rh 2.57 2.91 2.30; Rh 3.77 1.77 -1.85; Rh -2.91 -0.06 -3.67; Rh 0.13 4.10 2.29; Rh -1.69 -2.45 -3.69; Rh 1.91 2.33 -3.69; Rh 1.94 -1.31 4.20; Rh 3.12 -0.06 -3.68; Rh 0.73 2.31 4.20; Rh -1.07 -4.30 2.29; Rh -4.70 0.53 -1.59; Rh -3.45 2.90 2.29; Rh -1.66 -2.50 4.20; Rh -2.86 1.10 4.19; Rh -4.67 0.50 2.32; Rh 4.90 -0.67 -1.84; Rh 3.15 1.11 4.21; Rh -1.70 3.55 -3.71; Rh 1.90 -3.68 -3.67; Rh 5.56 -0.09 0.47; Rh 0.74 -3.71 4.21; Rh -1.09 -0.66 -5.57; Rh -1.67 3.51 4.21; Rh 1.31 0.53 -5.57; Rh -4.07 -1.31 4.20; Rh 0.71 4.75 -3.67; Rh -0.47 -4.88 -3.67; Rh 1.34 0.50 6.10; Rh -2.30 1.73 -5.57; Rh 0.12 2.94 -5.57; Rh 0.12 -3.07 -5.57; Rh 0.13 -1.89 6.10; Rh 2.51 -1.86 -5.57; Rh -1.06 1.71 6.10; Rh -2.28 -0.70 6.10; Rh -3.50 -1.86 -5.58; Rh 3.72 1.73 -5.58; Rh 3.74 -0.71 6.09; Rh 2.54 2.90 6.10; Rh -0.47 5.91 4.21; Rh 0.14 4.12 6.09; Rh 4.93 -0.66 -5.58; Rh -1.07 -4.30 6.10; Rh -0.49 1.13 -7.47; Rh -3.47 2.90 6.10; Rh 0.71 -1.27 -7.47; Rh -4.68 0.52 6.09; Rh 1.31 -5.47 -5.58; Rh -0.46 -0.09 8.00; Rh -2.89 -0.07 -7.48; Rh -1.68 -2.47 -7.48; Rh 1.92 2.34 -7.47; Rh 3.11 -0.07 -7.48; Rh 1.94 -1.30 7.99; Rh 0.73 2.32 8.00; Rh -1.68 -2.50 7.99; Rh 1.92 -3.67 -7.47; Rh -2.87 1.10 8.00; Rh 3.14 1.10 8.00; Rh 0.73 -3.69 8.00; Rh 0.71 4.74 -7.47; Rh -1.68 3.51 7.99; Rh -0.49 -4.88 -7.47; Rh 4.32 -2.47 -7.47; Rh -4.08 -1.29 8.00; Rh -1.09 -0.67 -9.37; Rh 1.32 0.54 -9.37; Rh -2.29 1.73 -9.37; Rh 0.11 2.93 -9.37; Rh 0.11 -3.08 -9.37; Rh 2.53 -1.88 -9.37; Rh -0.46 5.92 8.00; Rh 1.33 0.52 9.89; Rh 0.12 -1.90 9.89; Rh -1.07 1.71 9.89; Rh -2.27 -0.69 9.89; Rh -3.48 -1.88 -9.37; Rh 3.72 1.73 -9.37; Rh 4.92 -0.67 -9.37; Rh 2.53 2.91 9.90; Rh 0.12 4.12 9.89; Rh -1.07 -4.30 9.89; Rh -3.47 2.91 9.90; Rh 1.32 -5.47 -9.37; Rh -4.68 0.52 9.89; Rh 0.72 -1.27 -11.24; Rh -0.50 1.13 -11.28; Rh -2.26 5.32 9.89; Rh -2.88 -0.06 -11.28; Rh -1.69 -2.49 -11.28; Rh 1.93 2.33 -11.28; Rh 3.13 -0.06 -11.28; Rh -0.48 -0.07 11.81; Rh 1.93 -1.29 11.77; Rh 1.93 -3.68 -11.28; Rh 0.71 2.31 11.81; Rh -1.67 -2.50 11.81; Rh -2.86 1.12 11.80; Rh 0.72 4.73 -11.24; Rh 3.14 1.12 11.80; Rh -0.49 -4.88 -11.28; Rh 4.32 -2.49 -11.28; Rh -1.67 3.51 11.81; Rh -4.08 -1.29 11.77; Rh -5.29 2.31 11.80; Rh -1.07 -0.70 -13.10; Rh 1.30 0.51 -13.10; Rh -0.48 5.94 11.81; Rh 0.14 2.94 -13.10; Rh 0.14 -3.07 -13.10; Rh 2.51 -1.86 -13.10; Rh -3.50 -1.86 -13.10; Rh 1.35 0.50 13.62; Rh 0.14 -1.86 13.62; Rh -2.29 -0.71 13.62; Rh 3.73 1.73 -13.35; Rh 4.94 -0.70 -13.10; Rh -1.08 1.72 13.87; Rh 2.51 2.94 13.62; Rh 0.14 4.15 13.62; Rh 1.30 -5.50 -13.10; Rh -3.50 2.94 13.62; Rh -4.66 0.50 13.62; Rh 3.73 -4.28 -13.35; Rh -1.08 -4.29 13.87; Rh -2.29 5.30 13.62"}, "run_times": ["relaxations with the learned potential PET-MAD, which propose the guest's sites, 3 runs (108 to 150 atoms): 111 to 328 s each on 16 vCPUs (AMD EPYC, Intel Xeon).", "r²SCAN relaxation, 17 runs (108 to 150 atoms): 100 to 1,064 s each on 8 vCPUs (AMD EPYC, Intel Xeon).", "r²SCAN single point, with a search for lower electronic states, in the DFT code, 12 runs (108 to 151 atoms): 33 to 117 s each on one H200.", "r²SCAN single point, with a search for lower electronic states, in the DFT code (108 atoms): 35 s on one H100.", "PBEsol stresses of the perfect crystal, for its lattice, in the DFT code (1 atoms): 6 s on 16 vCPUs (AMD EPYC).", "PBEsol single point, with a search for lower electronic states, in the DFT code, 7 runs (108 to 151 atoms): 20 to 46 s each on one H200.", "RPBE stresses of the perfect crystal, for its lattice, in the DFT code (1 atoms): 5 s on 16 vCPUs (AMD EPYC).", "RPBE single point, with a search for lower electronic states, in the DFT code (108 atoms): 22 s on one H100.", "RPBE single point, with a search for lower electronic states, in the DFT code, 6 runs (108 to 151 atoms): 19 to 40 s each on one H200.", "r²SCAN relaxation (151 atoms): 241 s on 16 vCPUs (AMD EPYC).", "r²SCAN single point, with a search for lower electronic states, in the DFT code (150 atoms): 2,001 s on 16 vCPUs (AMD EPYC).", "r²SCAN relaxation, 6 runs (150 to 151 atoms): 14 to 25 s each on one H200."]}